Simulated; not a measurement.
{"series": "Substitutional Mg at the ⟨100⟩ edge dislocation in bcc elements", "what_changes": "the host", "about": "These values are gathered from the members' own records, and the series may have further members that aren't given here. A pair of members is compared in the methods that have both. The methods disagree on it if two put it in opposite orders, each by more than any stated margin, and it's otherwise too close to tell if one is within that margin. Signs are counted likewise. A percentage is null where the mean size is within the margin. Agreement between methods doesn't show that they're right.", "quantities": [{"quantity": "the binding energy at the best place found, in eV (positive for attraction)", "methods_and_checks": ["Plane-wave PAW DFT, on periodic arrays of dislocations 1 to 4 nm apart. PBEsol relaxed the structures, or RPBE those of Fe, Co and Ni, and the other methods are single points. This kind of calculation narrowly missed its check against measurements. r²SCAN gave 9 of 13 bindings within a factor of 1.5 (median error 18%), while H in Al, N in Fe, O in Ta and Ag in Al were 36 to 70% too weak. Differences between like cases had 13 of 16 signs right, but a median error of 53%, where 50% was allowed. That covers only the hosts Al, Fe, Ni, Cu, Ag, Ta and W."], "members": [{"member": "Mo", "PBEsol": 0.92, "r²SCAN": 0.92, "RPBE": 0.88}, {"member": "Ta", "PBEsol": 0.71, "r²SCAN": 0.64, "RPBE": 0.65}, {"member": "W", "PBEsol": 1.15, "r²SCAN": 1.16, "RPBE": 1.1}], "agreement": {"margin": 0.03, "all methods": {"on_each_member's_sign": {"agree": 3, "disagree": 0}, "on_each_pair's_order": {"agree": 3, "disagree": 0}}, "r²SCAN against PBEsol": {"on_each_member's_sign": {"agree": 3, "disagree": 0}, "on_each_pair's_order": {"agree": 3, "disagree": 0}, "mean_difference": -0.02, "mean_absolute_difference_as_percent_of_the_mean_size": 2.9, "mean_absolute_difference_in_changes_between_members_as_percent_of_their_mean_size": 18.2}, "RPBE against PBEsol": {"on_each_member's_sign": {"agree": 3, "disagree": 0}, "on_each_pair's_order": {"agree": 3, "disagree": 0}, "mean_difference": -0.05, "mean_absolute_difference_as_percent_of_the_mean_size": 5.4, "mean_absolute_difference_in_changes_between_members_as_percent_of_their_mean_size": 4.5}}}]}